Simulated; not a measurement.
{"series": "Ordered monolayers: R–NH₂ → RNH₂*; bare Ni(111); 3.85 molecules per nm²", "what_changes": "the tail", "about": "These values are gathered from the members' own records, and the series may have further members that aren't given here. A pair of members is compared in the methods that have both. The methods disagree on it if two put it in opposite orders, each by more than any stated margin, and it's otherwise too close to tell if one is within that margin. Signs are counted likewise. A percentage is null where the mean size is within the margin. Agreement between methods doesn't show that they're right.", "quantities": [{"quantity": "the energy of the equation, per molecule, in eV", "methods_and_checks": ["Plane-wave PAW DFT in VASP 6.6.1, at 0 K with no vibrations. rev-vdW-DF2 relaxed the structures, and r²SCAN+rVV10, optB88-vdW and BEEF-vdW are single points on those. These calculations missed our marks against measured monolayers, as their changes of work function are off by 69 to 87%, mostly too negative, and their energies are unchecked. A second, harder search of 55 random layers found a packing over 0.1 eV lower for 3 of them, by up to 0.3 eV (16%). It moved their changes of work function, which depend strongly on the packing, by about 0.14 eV (12%) on average, and by up to 1.6 eV."], "members": [{"member": "R = butyl", "rev-vdW-DF2": -1.12, "r²SCAN+rVV10": -1.21, "optB88-vdW": -1.22, "BEEF-vdW": -0.75}, {"member": "R = phenyl", "note": "Not every molecule has a bond to the face, going by distances. A ring has leant over, and binds the metal through its own carbons, so its values are unlike an upright layer's, which in BEEF-vdW is often the lower.", "rev-vdW-DF2": -1.33, "r²SCAN+rVV10": -1.41, "optB88-vdW": -1.29, "BEEF-vdW": -0.48}, {"member": "R = octyl", "rev-vdW-DF2": -1.46, "r²SCAN+rVV10": -1.61, "optB88-vdW": -1.73, "BEEF-vdW": -0.79}, {"member": "R = dodecyl", "rev-vdW-DF2": -1.76, "r²SCAN+rVV10": -1.93, "optB88-vdW": -2.19, "BEEF-vdW": -0.97}, {"member": "R = octadecyl", "rev-vdW-DF2": -2.25, "r²SCAN+rVV10": -2.35, "optB88-vdW": -2.85, "BEEF-vdW": -1.59}], "agreement": {"margin": 0.1, "all methods": {"on_each_member's_sign": {"agree": 5, "disagree": 0}, "on_each_pair's_order": {"agree": 8, "disagree": 1, "too_close_to_tell": 1}}, "r²SCAN+rVV10 against rev-vdW-DF2": {"on_each_member's_sign": {"agree": 5, "disagree": 0}, "on_each_pair's_order": {"agree": 10, "disagree": 0}, "mean_difference": -0.118, "mean_absolute_difference_as_percent_of_the_mean_size": 7.4, "mean_absolute_difference_in_changes_between_members_as_percent_of_their_mean_size": 8.9}, "optB88-vdW against rev-vdW-DF2": {"on_each_member's_sign": {"agree": 5, "disagree": 0}, "on_each_pair's_order": {"agree": 9, "disagree": 0, "too_close_to_tell": 1}, "mean_difference": -0.272, "mean_absolute_difference_as_percent_of_the_mean_size": 18.2, "mean_absolute_difference_in_changes_between_members_as_percent_of_their_mean_size": 59.9}, "BEEF-vdW against rev-vdW-DF2": {"on_each_member's_sign": {"agree": 5, "disagree": 0}, "on_each_pair's_order": {"agree": 8, "disagree": 1, "too_close_to_tell": 1}, "mean_difference": 0.668, "mean_absolute_difference_as_percent_of_the_mean_size": 42.2, "mean_absolute_difference_in_changes_between_members_as_percent_of_their_mean_size": 40.5}}}, {"quantity": "the change of work function, in eV", "methods_and_checks": ["Plane-wave PAW DFT in VASP 6.6.1, at 0 K with no vibrations. rev-vdW-DF2 relaxed the structures, and r²SCAN+rVV10, optB88-vdW and BEEF-vdW are single points on those. These calculations missed our marks against measured monolayers, as their changes of work function are off by 69 to 87%, mostly too negative, and their energies are unchecked. A second, harder search of 55 random layers found a packing over 0.1 eV lower for 3 of them, by up to 0.3 eV (16%). It moved their changes of work function, which depend strongly on the packing, by about 0.14 eV (12%) on average, and by up to 1.6 eV."], "members": [{"member": "R = butyl", "rev-vdW-DF2": -2.79, "r²SCAN+rVV10": -2.7, "optB88-vdW": -2.77, "BEEF-vdW": -2.65}, {"member": "R = phenyl", "note": "Not every molecule has a bond to the face, going by distances. A ring has leant over, and binds the metal through its own carbons, so its values are unlike an upright layer's, which in BEEF-vdW is often the lower.", "rev-vdW-DF2": -2.28, "r²SCAN+rVV10": -2.17, "optB88-vdW": -2.25, "BEEF-vdW": -2.13}, {"member": "R = octyl", "rev-vdW-DF2": -2.7, "r²SCAN+rVV10": -2.65, "optB88-vdW": -2.69, "BEEF-vdW": -2.63}, {"member": "R = dodecyl", "rev-vdW-DF2": -2.7, "r²SCAN+rVV10": -2.63, "optB88-vdW": -2.69, "BEEF-vdW": -2.63}, {"member": "R = octadecyl", "rev-vdW-DF2": -2.8, "r²SCAN+rVV10": -2.73, "optB88-vdW": -2.76, "BEEF-vdW": -2.71}], "agreement": {"margin": 0.3, "all methods": {"on_each_member's_sign": {"agree": 5, "disagree": 0}, "on_each_pair's_order": {"agree": 4, "disagree": 0, "too_close_to_tell": 6}}, "r²SCAN+rVV10 against rev-vdW-DF2": {"on_each_member's_sign": {"agree": 5, "disagree": 0}, "on_each_pair's_order": {"agree": 4, "disagree": 0, "too_close_to_tell": 6}, "mean_difference": 0.078, "mean_absolute_difference_as_percent_of_the_mean_size": 2.9, "mean_absolute_difference_in_changes_between_members_as_percent_of_their_mean_size": null}, "optB88-vdW against rev-vdW-DF2": {"on_each_member's_sign": {"agree": 5, "disagree": 0}, "on_each_pair's_order": {"agree": 4, "disagree": 0, "too_close_to_tell": 6}, "mean_difference": 0.022, "mean_absolute_difference_as_percent_of_the_mean_size": 0.8, "mean_absolute_difference_in_changes_between_members_as_percent_of_their_mean_size": null}, "BEEF-vdW against rev-vdW-DF2": {"on_each_member's_sign": {"agree": 5, "disagree": 0}, "on_each_pair's_order": {"agree": 4, "disagree": 0, "too_close_to_tell": 6}, "mean_difference": 0.104, "mean_absolute_difference_as_percent_of_the_mean_size": 3.9, "mean_absolute_difference_in_changes_between_members_as_percent_of_their_mean_size": null}}}]}